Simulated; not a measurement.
{"reaction": "MoO2(acac)2 + cyclo[NHSiH2NHSiH2] → MoO2(NHSiH2NHSiH2OC(CH3)(CHC(O)(CH3)))(acac)", "site": "cyclo[NHSiH2NHSiH2] stands for a silazane ring of two Si. The surface is silicon nitride.", "what": "Exchange, which opens the ring. It breaks Mo–O and Si–N, and makes Mo–N and Si–O.", "abbreviations": {"acac": "acetylacetonate, C5H7O2"}, "about": "In area-selective deposition, unwanted growth often starts at a few sites or flaws of the surface that should stay bare. This is one first reaction at such a site, of a precursor, a fragment of one, an inhibitor, a co-reactant or a by-product. The second reactant is a small molecule that stands for one site of a surface, and its other groups only cap the bonds that would go on into the solid. It's free in the gas, so it lacks the solid's stiffness, crowding and neighbouring sites, and a cap that bends round and binds can set a value or a trend. Each molecule is taken as a monomer, though some dimerise, as many of Al's do. The entropies and rates are those of two free molecules, so they don't give a chance of sticking to a surface. The reaction was listed by rule, so the same pair may react faster in another way, and its molecules may never have been made. A complex may be held by a cap, and needn't be the lowest. Formulas show which atoms were joined at the start, and no multiple bonds.", "method": {"program": "PySCF 2.15.1, in Gaussian basis sets with density fitting. Elements beyond Kr have scalar-relativistic core potentials, and lighter ones no relativity.", "search": "The learned potential OrbMol-v2 searched each molecule's shapes, conformers and spins. It sought the path from random guesses with the bonds half made, and by drawing the free molecules together, and followed each saddle down on both sides. Isomers of one complex are taken to interconvert freely.", "structures": "The lowest few forms of each molecule and the lowest path's saddles were relaxed in ωB97X-D3(BJ), in def2-TZVP with def2-SVP on C and H. So were that path's intermediates, and the reactants' complex and the deepest one where the potential binds them by over 34 kJ/mol, in one whole spin. That functional also gave the harmonic vibrations (by finite differences), the dipoles, the Mayer bond orders and the Hirshfeld charges, whose free atoms are spherical, spin-restricted Hartree–Fock ones. A structure that is marked as repeated is ωB97X-V's instead, as are its vibrations.", "energies": "Single points on those structures in def2-TZVPD, with no counterpoise correction. ωB97M-V is the main method, and each molecule has the spin that is lowest in it. Open shells are unrestricted, and so is a singlet saddle, pair's complex or molecule with a partly filled d shell, where ωB97X-D3(BJ) finds that lower. Those states were tested for stability only in that functional, from which the others start. The d⁰ molecules of Cr, Ru and Os were tested too, unless a doubt says otherwise, but are taken as open shells only where all four functionals prefer that by 8 kJ/mol or more, since exact exchange favours it. Other singlet molecules are restricted and untested. r²SCAN has no exact exchange, and usually puts barriers too low. Spin–orbit coupling is left out, but for the levels of free O, OH and halogen atoms, which are from separate first-order PBE0 runs in our DFT code.", "thermal_terms": "Ideal gases at 1 bar, of rigid rotors with unscaled harmonic vibrations, each in one conformer. The entropy of modes under about 100 cm⁻¹ is damped by Grimme's formula. All the methods share these terms.", "rates": "Transition-state theory from the free reactants over each saddle, with Eckart's tunnelling. That is in series with their meeting, as hard spheres 5 Å across, and with the products' parting, by detailed balance with such a meeting (or for a single product, with its falling apart at kT/h). They're forward rates, in the limit of high pressure, with any complex in a steady state. An error of 10 kJ/mol changes one eightfold at 300 °C. The shared entropies' error can be tenfold too, and isn't in the spread."}, "known_errors": ["Against measurements on small molecules, ωB97M-V missed three of our five marks. Its reaction enthalpies are off by 7 kJ/mol on average (8%) in 27 cases with no transition metal, which passed, and by 20 (24%) in 14 with one, which missed. Its 16 rates of abstraction are off threefold on average, which passed. Its 12 other rates are off twentyfold, and their changes between like cases by 106%, which missed. The worst are its only two of transition metals: Ti(NMe2)4 with NH3 is ten million times too slow, for no known reason, and Fe(CO)4 with H2, which changes spin, 20,000 times too fast. Its 20 activation energies are off by 7 kJ/mol (42%), which missed. In that order CCSD(T), which lacks that Ti case, is off by 6%, 16%, elevenfold, eightfold and 21%. Four more cases have no calculated rate. Nearly all the rates are of silanes and germanes, and none is of Mo, W, Ru, Rh or Ir, nor of an exchange between centres, a silylation, an addition to an oxo or a transfer of O.", "In 47 random cases with a rate, most of them small, a separate search from other random starts gave one over ten times higher in 1 (2%), by 300,000 times, and over ten times lower in 2.", "DFT refines only the potential's lowest saddle for a stage, unless that fails. ", "No site's model was checked against a measurement on a surface. So a small difference between two sites may be chance."], "molecules": {"MoO2(acac)2": {"spin": "singlet", "reacting_bonds": ["Mo–O 2.00 Å, order 0.58; summed over that group's 2 donor atoms, 0.95"], "charges_e": ["Mo +0.93"], "dipole_D": 7.13, "symmetry_number": 2}, "cyclo[NHSiH2NHSiH2]": {"spin": "singlet", "reacting_bonds": ["Si–N 1.73 Å, order 1.05"], "charges_e": ["Si +0.42"], "dipole_D": 0.0, "symmetry_number": 4}, "MoO2(NHSiH2NHSiH2OC(CH3)(CHC(O)(CH3)))(acac)": {"spin": "singlet", "reacting_bonds": ["Mo–N 1.96 Å, order 0.95", "Si–O 1.70 Å, order 0.83; summed over that group's 2 donor atoms, 0.93"], "charges_e": ["Mo +0.92", "Si +0.41"], "dipole_D": 7.19, "symmetry_number": 1}}, "the_parted_bond_in_the_product": "Mo–O 2.68 Å, order 0.10", "reaction_enthalpy_at_298_K_kJ_mol": {"ωB97M-V": -80.7, "PW6B95-D3(BJ)": -76.5, "PBE0-D3(BJ)": -73.5, "r²SCAN-D4": -65.9, "range": "14.8 kJ/mol, 20% of their mean size", "signs": "agree"}, "of_which_zero_point_kJ_mol": 8.4, "reaction_entropy_at_298_K_J_mol_K": -186.6, "ωB97M-V_reaction_free_energy_at_1_bar_kJ_mol": {"100 °C": -10.7, "200 °C": 8.4, "300 °C": 27.3, "400 °C": 46.2}, "paths": [{"whole_spin": "singlet", "tries": 240, "path": "The lowest that one search found. A lower one may exist.", "another_search": "Those tries were in two searches, and the other's path is 1.8 powers of ten slower at 300 °C in ωB97M-V.", "stages": [{"repeated": "So it was repeated in ωB97X-V, which gave any structure and vibrations here. ", "saddle_between": "the reactants' complex and the product, by descents on the potential, whose saddle is like this one", "imaginary_mode_cm-1": "60i", "enthalpy_over_the_free_reactants_at_298_K_kJ_mol": {"ωB97M-V": 22.1, "PW6B95-D3(BJ)": 20.0, "PBE0-D3(BJ)": 13.1, "r²SCAN-D4": 20.9, "range": "9.0 kJ/mol, 47% of their mean size", "signs": "agree"}, "of_which_zero_point_kJ_mol": 7.0, "entropy_at_298_K_J_mol_K": -202.4, "parting": ["Mo–O 2.06 Å, order 0.50; summed over that group's 2 donor atoms, 0.69", "Si–N 1.97 Å, order 0.69"], "forming": ["Mo–N 2.07 Å, order 0.76", "Si–O 1.92 Å, order 0.50"], "other_bonds_between_the_two": ["O–H 1.74 Å, order 0.14"], "charge_on_the_first_reactants_atoms_e": 0.04, "structure_Å": "Mo 0.00 0.00 0.00; C 1.52 -1.08 -4.27; H 0.62 -1.12 -4.90; H 2.24 -1.84 -4.60; H 1.96 -0.08 -4.40; C 1.14 -1.28 -2.84; O 0.38 -0.39 -2.29; C 1.60 -2.39 -2.13; H 2.21 -3.11 -2.68; C 1.33 -2.68 -0.78; C 1.82 -3.98 -0.18; H 2.52 -3.74 0.63; H 0.97 -4.51 0.27; H 2.31 -4.62 -0.93; O 0.70 -1.94 0.04; C 3.97 4.36 0.17; H 3.51 5.23 -0.31; H 4.09 4.55 1.25; H 4.98 4.20 -0.25; C 3.11 3.13 -0.06; O 2.06 3.24 -0.70; C 3.61 1.89 0.53; H 4.52 1.97 1.13; C 3.05 0.65 0.39; C 3.67 -0.56 1.06; H 3.93 -1.31 0.29; H 2.93 -1.01 1.74; H 4.58 -0.30 1.63; O 2.00 0.38 -0.35; O -1.57 -0.51 -0.31; O 0.00 0.47 1.60; N -0.23 1.72 -1.12; H 0.65 2.26 -0.99; Si -0.47 1.19 -2.99; H -0.94 0.32 -4.13; H 0.70 1.93 -3.54; N -1.96 2.07 -2.76; H -2.75 2.07 -3.38; Si -1.74 2.66 -1.17; H -2.75 2.27 -0.16; H -1.44 4.11 -1.02"}], "lowest_complexes_found": [{"what": "the reactants' complex", "enthalpy_over_the_free_reactants_at_298_K_kJ_mol": {"ωB97M-V": -32.5, "PW6B95-D3(BJ)": -36.1, "PBE0-D3(BJ)": -34.8, "r²SCAN-D4": -32.9, "range": "3.6 kJ/mol, 11% of their mean size", "signs": "agree"}, "entropy_at_298_K_J_mol_K": -167.1, "parting": ["Mo–O 2.00 Å, order 0.60; summed over that group's 2 donor atoms, 0.94", "Si–N 1.72 Å, order 1.10"], "forming": ["Mo–N 3.93 Å, order 0.00", "Si–O 3.28 Å, order 0.00"], "charge_on_the_first_reactants_atoms_e": 0.1}]}], "rates": {"°C": [100, 200, 300, 400], "log10_rate_constant_cm3_per_molecule_and_s": {"ωB97M-V": [-20.1, -19.4, -18.8, -18.5], "PW6B95-D3(BJ)": [-19.8, -19.1, -18.6, -18.3], "PBE0-D3(BJ)": [-18.9, -18.4, -18.0, -17.8], "r²SCAN-D4": [-20.0, -19.2, -18.7, -18.4], "range": [1.2, 1.0, 0.8, 0.7]}, "ωB97M-V_log10_chance_per_collision": [-10.6, -9.8, -9.4, -9.0], "ωB97M-V_limited_at_300_°C_by": "a saddle", "ωB97M-V_tunnelling_factor_at_the_highest_saddle": [1.0, 1.0, 1.0, 1.0]}, "doubts": ["Some of these results are doubtful; see the notes after them."], "notes_on_the_results": {"doubts": ["The highest saddle is also held by another of the model's groups (O–H 1.74 Å, order 0.14). Unless that is a neighbouring group of the site itself, a surface may not offer it, so the saddle may lie too low.", "cyclo[NHSiH2NHSiH2] has an imaginary mode, of 164i cm⁻¹, which is counted as real. A lower structure may lie near.", "On the potential the singlet saddle's descent towards the products stops in a strained form, about 77 kJ/mol over them. The way between the two wasn't sought, so the barrier may be higher."]}, "run_times": ["search over shapes, conformers and spins, with the learned potential OrbMol-v2, 2 runs (31 to 41 atoms): 189 to 286 s each on 16 vCPUs (AMD EPYC, Intel Xeon).", "ωB97X-D3(BJ) relaxations and vibrations, and single points in four functionals, in PySCF, 2 runs (31 to 41 atoms): 3,719 to 13,291 s each on 32 vCPUs (AMD EPYC, Intel Xeon).", "search over shapes, conformers and spins, with the learned potential OrbMol-v2 (10 atoms): 28 s on 4 vCPUs (AMD EPYC).", "ωB97X-D3(BJ) relaxations and vibrations, and single points in four functionals, in PySCF (10 atoms): 187 s on 8 vCPUs (AMD EPYC).", "search for a reaction's path, with the learned potential OrbMol-v2, 2 runs (41 atoms): 3,478 to 4,639 s each on 16 vCPUs (AMD EPYC, Intel Xeon).", "ωB97X-D3(BJ) saddle search and vibrations, and single points in four functionals, in PySCF, 2 runs (41 atoms): 14,611 to 15,132 s each on 32 vCPUs (AMD EPYC).", "ωB97X-D3(BJ) relaxation of a complex, its vibrations, and single points in four functionals, in PySCF, 2 runs (41 atoms): 13,728 to 21,885 s each on 32 vCPUs (AMD EPYC).", "ωB97X-V saddle search and vibrations, and single points in four functionals, in PySCF (41 atoms): 30,132 s on 32 vCPUs (AMD EPYC)."]}